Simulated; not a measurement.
{"formula": "Fr2MnTe2", "space_group": "Ibam", "property": "relaxed structure and formation energy", "method": {"name": "r²SCAN+rVV10", "program": "dft", "known_error": "On compounds with a large volume per atom in our tests, it missed measured formation enthalpies by 0.06 eV per atom and volumes by 1.7% on average."}, "notes": ["DFT took every step of the relaxation. No distortion of lower symmetry was looked for, except any that an order of spins or orbitals brings, so the crystal may be unstable against one.", "The values with spin–orbit coupling rest on a further run, with no atom moved and the spins started along c. All the others leave it out.", "The hull is built from a list of measured and predicted phases of these elements, in the same method. Most of those were relaxed by a learned potential and then loosely by DFT, which in a few left the potential's cell as it was.", "Our list of phases has no other structure of this formula, so none was compared.", "Nearly all the compounds of Fr from which the hull is built are copies of like elements' compounds, so a missing competing phase is likelier than usual.", "Francium has no stable isotope, so this crystal is radioactive.", "Without a U, the gap in r²SCAN+rVV10 of a compound with moments on an open d shell can be several times too narrow.", "With spin–orbit coupling a gap in r²SCAN+rVV10 is usually too narrow, so it needn't be nearer the real one than the gap without.", "r²SCAN+rVV10 can choose the wrong magnetic order, or give one to a crystal that really has none."], "structure": {"cell": {"a": 8.026, "b": 15.49, "c": 7.142}, "sites": [["Fr", "8j", 0.1666, 0.3527, 0], ["Mn", "4a", 0, 0, 0.25], ["Te", "8j", 0.1796, 0.0983, 0]], "relaxed_in": "r²SCAN+rVV10", "before_relaxation": {"source": "a guess, made by putting other elements into another crystal's structure, with its cell estimated from like compounds, by learned potentials and a fit to DFT's volumes", "space_group": "Ibam", "cell": {"a": 8.077, "b": 15.578, "c": 7.344}, "sites": [["Fr", "8j", 0.1719, 0.3547, 0], ["Mn", "4a", 0, 0, 0.25], ["Te", "8j", 0.1801, 0.0995, 0]]}}, "values": {"formation_energy_eV_per_atom": -1.064, "energy_above_hull_meV_per_atom": 0, "band_gap_eV": 2.23, "gap_is_direct": false, "least_direct_gap_eV": 2.4, "density_g_per_cm3": 5.66, "volume_Å3_per_atom": 44.39, "magnetic_order": "antiferromagnetic", "kind_of_order_is_decided_in_this_method": true, "net_moment_μB_per_formula_unit": 0.0, "formation_energy_with_spin_orbit_eV_per_atom": -1.062, "band_gap_with_spin_orbit_eV": 2.1, "dimensions_of_bonding": 3, "is_polar": false, "nearest_neighbours_Å": {"Mn–Te": 2.75, "Fr–Te": 3.85}, "neighbours": {"Fr": "6 Te at 3.85 to 4.19 Å and 2 Mn at 3.94 Å", "Mn": "4 Te at 2.75 Å [MnTe₄ tetrahedron, angles 99 to 117°]", "Te": "2 Mn at 2.75 Å (81° apart) and 6 Fr at 3.85 to 4.19 Å"}, "shortest_distances_of_other_pairs_Å": {"Mn–Mn": 3.57}, "lowest_mixture_of_other_formulas": [{"formula": "Fr6MnTe4", "space_group": "P6_3mc", "share_of_atoms": 0.55, "formation_energy_eV_per_atom": -1.122, "structure_is_by_analogy": true}, {"formula": "Fr2Mn3Te4", "space_group": "Ibam", "share_of_atoms": 0.45, "formation_energy_eV_per_atom": -0.925, "structure_is_by_analogy": true}], "energy_above_that_mixture_meV_per_atom": -31}, "notes_on_the_results": {"notes": ["Through its 4 Te, Mn shares edges with 2 Mn. That count leaves out Fr.", "The formation energy is relative to bcc Fr (a calculated form, as the solid has never been made), antiferromagnetic δ-Mn (lower in r²SCAN+rVV10 than its usual form) and trigonal Te.", "The relaxed crystal is itself among the listed phases, one built by analogy with a form of Cs₂MnTe₂.", "The band gap is indirect, from a point near k = (0, 0, 0.44) to Γ. The least direct gap lies at Γ. Here k is in the reciprocal axes of the conventional cell."]}, "run_times": {"relaxation_and_ground_state": ["r²SCAN+rVV10 single point, 8 runs (spin-polarised): from 49 s (10 atoms, 24 k-points, light settings) to 2.0 min (10 atoms, 3×3×3 k-mesh) on 4 vCPUs (Intel Xeon), summing to 11 min.", "r²SCAN+rVV10 single point, 4 runs (20 atoms, spin-polarised, light settings): from 51 s (18 k-points) to 72 s (24 k-points) on 16 vCPUs (Intel Xeon), summing to 3.9 min.", "r²SCAN+rVV10 relaxation, 4 runs (10 atoms, spin-polarised): from 85 s (96 k-points, 2 steps) to 6.0 min (24 k-points, 8 steps) on 16 vCPUs, summing to 12 min.", "r²SCAN+rVV10 single point with band energies, 2 runs (10 atoms, 96 k-points, spin-polarised): 90 s (bands at 18 k-points) and 2.6 min (bands at 59 k-points) on 16 vCPUs (Intel Xeon).", "r²SCAN+rVV10 single point with band energies (10 atoms, 16 k-points, bands at 10 k-points, spin-polarised): 3.0 min on 4 vCPUs (Intel Xeon).", "r²SCAN+rVV10+SOC single point with band energies, 2 runs (10 atoms, 16 k-points): 2.3 min (bands at 10 k-points) and 15 min (with a search for the band edges over many further k-points) on 16 vCPUs.", "Together these used 11 vCPU-hours."]}}